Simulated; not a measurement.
{"formula": "Hf2Rh5P", "space_group": "Pbam", "property": "Bader charges", "method": {"name": "r²SCAN, with Bader's analysis of the density", "program": "our DFT code", "known_error": "In our tests on over 100 crystals, our DFT code's and VASP's mean charges of an element differed by 0.01 e in the median, and by about 0.3 e at most, in perchlorates, where our DFT code's match a calculation with all the electrons."}, "notes": ["Sites are numbered by element in the order of the structure's list, and are given only where an element's atoms differ by 0.05 e or more.", "A Bader charge is not an oxidation state: in a salt it's usually smaller, and in an alloy it also counts how the atoms share the space.", "Our own script averages the atoms' charges, and gives any maximum of the density on a bond between two like atoms of a non-metal or metalloid to those atoms.", "Electrons between the atoms, as in an electride, count as an atom's unless the density has a maximum there.", "The values leave out spin–orbit coupling."], "caution": "The crystal's structure or ground state is in some doubt; see the notes after the results.", "structure": {"cell": {"a": 5.565, "b": 10.717, "c": 3.963}, "sites": [["Hf", "4g", 0.1717, 0.1426, 0], ["Rh", "2b", 0, 0, 0.5], ["Rh", "4g", 0.1784, 0.3993, 0], ["Rh", "4h", 0.0711, 0.7393, 0.5], ["P", "2d", 0, 0.5, 0.5]], "relaxed_in": "r²SCAN", "starting_structure": "a guess, made by putting other elements into a known structure and scaling its cell"}, "values": {"mean_charges_e": {"Hf": 1.78, "Rh": -0.66, "P": -0.28}, "charges_of_unlike_sites_e": {"Rh1": -0.68, "Rh2": -0.6, "Rh3": -0.71}, "mean_basin_volumes_Å3": {"Hf": 11.6, "Rh": 16.2, "P": 13.9}}, "ground_state": {"method": "r²SCAN", "program": "our DFT code", "energy_above_hull_meV_per_atom": 1, "magnetic_order": "none"}, "notes_on_the_results": {"notes": ["The remaining notes are on the crystal's structure and ground state.", "The ground state's bands, in r²SCAN, touch or overlap only slightly, and that functional can close a real gap."]}, "run_times": {"this_property": ["Our DFT code, r²SCAN single point with Bader charges (16 atoms, 378 k-points): 32 s on 16 vCPUs (Intel Xeon)."]}}